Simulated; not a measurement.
{"formula": "SrPd9Al2", "space_group": "I4_1/amd", "property": "Bader charges", "method": {"name": "r²SCAN, with Bader's analysis of the density", "program": "our DFT code", "known_error": "In our tests on over 100 crystals, our DFT code's and VASP's mean charges of an element differed by 0.01 e in the median, and by about 0.3 e at most, in perchlorates, where our DFT code's match a calculation with all the electrons."}, "notes": ["Sites are numbered by element in the order of the structure's list, and are given only where an element's atoms differ by 0.05 e or more.", "A Bader charge is not an oxidation state: in a salt it's usually smaller, and in an alloy it also counts how the atoms share the space.", "Our own script averages the atoms' charges, and gives any maximum of the density on a bond between two like atoms of a non-metal or metalloid to those atoms.", "Electrons between the atoms, as in an electride, count as an atom's unless the density has a maximum there."], "values": {"mean_charges_e": {"Sr": 1.45, "Pd": -0.59, "Al": 1.93}, "charges_of_unlike_sites_e": {"Pd1": -0.46, "Pd2": -0.61}, "mean_basin_volumes_Å3": {"Sr": 18.0, "Pd": 18.7, "Al": 6.3}}, "structure": {"origin_choice": 2, "cell": {"a": 10.794, "c": 6.829}, "sites": [["Sr", "4a", 0, 0.75, 0.125], ["Pd", "4b", 0, 0.25, 0.375], ["Pd", "32i", 0.1238, 0.052, 0.1846], ["Al", "8d", 0, 0, 0.5]], "relaxed_in": "r²SCAN", "starting_structure": "a guess, made by putting other elements into another crystal's structure, and relaxing or resizing it with learned potentials"}, "ground_state": {"method": "r²SCAN", "program": "our DFT code", "energy_above_hull_meV_per_atom": 0, "magnetic_order": "none"}, "run_times": {"this_property": ["Our DFT code, r²SCAN single point with Bader charges (24 atoms, 256 k-points): 31 s on 16 vCPUs (Intel Xeon)."]}}